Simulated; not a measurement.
{"material": "Pnma PbBr₂(100) on Pnma SrIn₂O₄(001)", "family": "junctions of semiconductors and insulators", "design": {"substrate": "SrIn2O4", "film": "PbBr2", "fit": 1}, "method": "One abrupt interface between two stoichiometric slabs in vacuum, at 0 K, with the film strained to the substrate. Indices are on the axes of each space group's standard setting. Each crystal was relaxed beforehand in r²SCAN+rVV10 in VASP. The learned potential PET-MAD ranked its faces and endings, and with D3 chose the arrangement, and but for magnetic metals and some other magnets set the film's thinning and inner displacements and each slab's far face, which DFT holds as they are. r²SCAN+rVV10 in our DFT code (PAW, 480 eV, dipole correction) relaxed up to 6 Å on each side of the interface, and the same atoms of each slab alone, for up to three pairs of endings. The values are those of the pair with the highest work of separation less the cost of its two cuts, which is the potential's less what the bare slabs gain in DFT. Band edges are those of the unstrained bulk crystals in HSE06, plus any spin–orbit shift, lined up by the atoms' potentials in each slab's middle, and followed to the interface along any field there. The spin–orbit shifts of PbBr₂ are HSE06's own, on that build. They're how far the whole zone's edges move, against the mean potential, when the coupling is turned on. The spin–orbit shifts of SrIn₂O₄ are from r²SCAN in VASP.", "check_against_measurements": {"summary": "The valence offsets were compared with published measurements on 103 pairs, whatever face was measured, and the conduction offsets on 40, many of them derived from measured gaps. They were 0.91 and 0.93 eV off (root mean square). Half of the valence offsets were within 0.38 eV, but 19 missed by over 1 eV, and the worst by 3.9 eV. Sorted afterwards, those with a face that is said to be made neutral by a partly filled plane, or with a warning of a field, did no better than predicting no change, and those with a gap of over 6 eV were about 1.2 eV off. The work and the dipole are unchecked. About a fifth of the library was added after this comparison: most of its magnets, ordered alloys and semimetals, every crystal of over 24 atoms, and those with Pr, Nd or a noble gas.", "properties": {"valence offset": {"bar": "missed, with a mean error in a change of 0.92 eV, against a bar of 0.35 and 1.76 for predicting no change", "least_change_taken_as_resolved": "0.95 eV"}, "conduction offset": {"bar": "missed, with a mean error in a change of 0.70 eV, against a bar of 0.35 and 1.42 for predicting no change", "least_change_taken_as_resolved": "0.95 eV"}}}, "warnings": ["Only those faces of SrIn₂O₄ that have small cells were tried, so it may have one of lower energy.", "Nothing tests how far the two crystals would react in time, or whether this interface could be grown. Other faces, endings or oxygen contents can give very different values."], "caution": "Some of these results are doubtful; see the notes after them.", "substrate": {"formula": "SrIn2O4", "space_group": "Pnma", "lattice_lengths_A": [9.829, 3.275, 11.516], "face": "(001)", "cells_in_the_ending": 1, "outer_planes_before_relaxing": "O, SrO at 0.7 Å, In₂ at 1.3 Å, O at 1.6 Å", "on_the_relaxed_bare_face": "each element's outermost atom lies at a depth of 0.0 Å for O, 0.7 Å for Sr and 1.0 Å for In", "hse06_gap_eV": 3.48, "r2scan_rvv10_gap_without_spin_orbit_coupling_eV": 2.58, "spin_orbit_coupling_included": true, "bare_ionisation_energy_eV": 6.79, "bare_electron_affinity_eV": 3.31}, "film": {"formula": "PbBr2", "space_group": "Pnma", "lattice_lengths_A": [8.011, 4.732, 9.574], "face": "(100)", "cells_in_the_ending": 1, "outer_planes_before_relaxing": "Br, Br at 1.3 Å, Pb₂ at 2.1 Å (the cut goes through a plane of Br₂, and leaves it partly filled, with Br)", "on_the_relaxed_bare_face": "each element's outermost atom lies at a depth of 0.0 Å for Br and 1.7 Å for Pb", "note": "The lattice lengths are the unstrained crystal's, and the bare levels the strained film's.", "hse06_gap_eV": 3.39, "r2scan_rvv10_gap_without_spin_orbit_coupling_eV": 3.55, "spin_orbit_coupling_included": true, "bare_ionisation_energy_eV": 7.58, "bare_electron_affinity_eV": 4.18}, "fit": "2 cells of PbBr₂(100) on 3 of SrIn₂O₄(001), with [010] along [010], in 96.6 Å² and 228 atoms; the film is strained by +3.8% and +2.7% in the plane and −2.8% along its normal", "values": {"valence_offset_eV": 0.04, "conduction_offset_eV": -0.04, "work_of_separation_J_per_m2": 1.0, "shortest_distance_across_A": 2.18, "interface_dipole_eV": 0.83, "alignment": "between types I and II, as the two conduction edges are nearly level"}, "standard_errors": {}, "definitions": {"valence_offset_eV": "The film's valence edge less the substrate's.", "conduction_offset_eV": "The film's conduction edge less the substrate's.", "work_of_separation_J_per_m2": "The energy to part the interface into two relaxed slabs, with the film still strained.", "shortest_distance_across_A": "The shortest distance between an atom of the substrate and one of the film.", "interface_dipole_eV": "How far joining raises the film's levels against the substrate's, from where a common vacuum level puts them."}, "search": ["the learned potential PET-MAD, with D3's dispersion, relaxed 32 placings of 2 pairs of endings, and has a work of separation of 1.02 J/m² for this one", "SrIn₂O₄ ends, before relaxing and in one cell of its face, in O, SrO at 0.7 Å, In₂ at 1.3 Å, O at 1.6 Å", "PbBr₂ ends, before relaxing and in one cell of its face, in Br, Br at 1.3 Å, Pb₂ at 2.1 Å (the cut goes through a plane of Br₂, and leaves it partly filled, with Br)"], "other_endings": ["in the same DFT with PbBr₂ ending in Br, Pb at 1.0 Å, Br₂ at 2.9 Å (the cut goes through a plane of Pb₂, and leaves it partly filled, with Pb), which ranks 0.17 J/m² behind: valence offset +0.86 eV, conduction offset +0.78 eV, dipole +1.60 eV and work of separation 0.80 J/m², with a bare ionisation energy of 7.53 eV for PbBr₂ and Pb–O nearest across (its joined cell's furthest atom, of Br, moved 3.21 Å; less sure, for a rearranged joined cell and the start of a reaction or of mixing)"], "bonding": "shortest distance across 2.18 Å (Pb–O, the film's atom first); contacts within 1.17 times their covalent radii and 0.7 Å of both atoms' shortest: Pb–O 3.1 per nm² at 2.18–2.28 Å, Br–In 3.1 per nm² at 2.90–2.99 Å, Br–Sr 7.2 per nm² at 3.10–3.46 Å", "structure": {"cell_A": [[9.824, 0.0, 0.0], [0.0, 9.829, 0.0], [0.0, 0.0, 56.0]], "symbols": "O O Sr In In O O O O In In Sr O O O O Sr In In O O O O In In Sr O O O O Sr In In O O O O In In Sr O O O O Sr In In O O O O In In Sr O O O O Sr In In O O O O In In Sr O O O O Sr In In O O O O In In Sr O O O O Sr In In O O O O In In Sr O O O O Sr In In O O O O In In Sr O O O O Sr In In O O O O In In Sr O O O O Sr In In O O O O In In Sr O O O O Sr In In O O O O In In Sr O O O O Sr In In O O O O In In Sr O O Br Br Pb Pb Br Br Br Br Pb Pb Br Br Br Br Pb Pb Br Br Br Br Pb Pb Br Br Br Br Pb Pb Br Br Br Br Pb Pb Br Br Br Br Pb Pb Br Br Br Br Pb Pb Br Br Br Br Pb Pb Br Br Br Br Pb Pb Br Br", "substrate_atoms": 168, "positions_from_the_learned_potential_A": [[0.82, 9.71, 6.62], [2.46, 2.83, 7.23], [0.82, 7.48, 7.37], [0.82, 4.0, 7.73], [2.46, 0.72, 7.6], [2.45, 5.59, 7.82], [2.46, 8.48, 8.83], [0.82, 1.16, 9.22], [0.82, 4.18, 9.83], [0.82, 9.05, 10.2], [2.46, 5.62, 10.2], [2.46, 2.37, 10.67], [0.82, 6.92, 10.85], [2.46, 9.59, 11.49], [2.46, 4.69, 12.2], [0.82, 2.03, 12.77], [2.46, 7.31, 12.94], [2.46, 0.69, 13.42], [0.82, 4.12, 13.48], [0.82, 9.04, 13.84], [0.82, 6.11, 14.46], [2.46, 3.72, 14.94], [2.46, 0.79, 15.56], [2.46, 5.71, 15.92], [0.82, 9.14, 15.98], [0.82, 2.51, 16.46], [2.46, 7.8, 16.62], [0.82, 5.13, 17.2], [0.82, 0.22, 17.95], [2.46, 2.88, 18.53], [0.82, 7.43, 18.7], [0.82, 4.23, 19.18], [2.46, 0.8, 19.23], [2.46, 5.71, 19.6], [2.46, 8.64, 20.22], [0.82, 1.19, 20.7], [0.82, 4.12, 21.32], [0.82, 9.03, 21.68], [2.46, 5.6, 21.74], [2.46, 2.4, 22.21], [0.82, 6.95, 22.38], [2.46, 9.61, 22.96], [2.46, 4.64, 23.66], [0.81, 2.02, 24.32], [2.46, 7.38, 24.42], [2.46, 0.71, 24.97], [0.81, 4.09, 24.91], [0.81, 9.13, 25.31], [0.79, 6.03, 25.82], [2.46, 3.62, 26.37], [2.46, 0.74, 27.23], [2.46, 5.7, 27.17], [0.82, 9.02, 27.46], [0.84, 2.6, 27.95], [2.46, 7.76, 27.55], [0.99, 5.07, 28.61], [4.09, 9.71, 6.62], [5.73, 2.83, 7.23], [4.09, 7.48, 7.37], [4.09, 4.0, 7.73], [5.73, 0.72, 7.6], [5.73, 5.59, 7.82], [5.73, 8.48, 8.83], [4.09, 1.16, 9.22], [4.09, 4.18, 9.83], [4.09, 9.05, 10.2], [5.73, 5.62, 10.2], [5.73, 2.37, 10.67], [4.09, 6.92, 10.85], [5.73, 9.59, 11.49], [5.73, 4.69, 12.2], [4.09, 2.03, 12.77], [5.73, 7.31, 12.94], [5.73, 0.69, 13.42], [4.09, 4.12, 13.48], [4.09, 9.04, 13.84], [4.09, 6.11, 14.46], [5.73, 3.72, 14.94], [5.73, 0.79, 15.56], [5.73, 5.71, 15.92], [4.09, 9.14, 15.98], [4.09, 2.51, 16.46], [5.73, 7.8, 16.62], [4.09, 5.13, 17.2], [4.09, 0.22, 17.95], [5.73, 2.88, 18.53], [4.09, 7.43, 18.7], [4.09, 4.23, 19.18], [5.73, 0.8, 19.23], [5.73, 5.71, 19.6], [5.73, 8.64, 20.22], [4.09, 1.19, 20.7], [4.09, 4.12, 21.32], [4.09, 9.03, 21.68], [5.73, 5.6, 21.74], [5.73, 2.4, 22.21], [4.09, 6.95, 22.38], [5.73, 9.61, 22.96], [5.75, 4.62, 23.68], [4.1, 2.02, 24.32], [5.75, 7.34, 24.49], [5.73, 0.71, 24.97], [4.11, 4.09, 24.91], [4.1, 9.13, 25.31], [4.12, 6.03, 25.82], [5.74, 3.68, 26.52], [5.71, 0.77, 27.29], [5.69, 5.7, 27.4], [4.1, 9.02, 27.46], [4.08, 2.6, 27.95], [5.75, 7.77, 27.59], [3.93, 5.07, 28.61], [7.37, 9.71, 6.62], [9.0, 2.83, 7.23], [7.37, 7.48, 7.37], [7.37, 4.0, 7.73], [9.01, 0.72, 7.6], [9.0, 5.59, 7.82], [9.01, 8.48, 8.83], [7.37, 1.16, 9.22], [7.37, 4.18, 9.83], [7.37, 9.05, 10.2], [9.01, 5.62, 10.2], [9.01, 2.37, 10.67], [7.37, 6.92, 10.85], [9.01, 9.59, 11.49], [9.01, 4.69, 12.2], [7.37, 2.03, 12.77], [9.01, 7.31, 12.94], [9.01, 0.69, 13.42], [7.37, 4.12, 13.48], [7.37, 9.04, 13.84], [7.37, 6.11, 14.46], [9.01, 3.72, 14.94], [9.01, 0.79, 15.56], [9.01, 5.71, 15.92], [7.37, 9.14, 15.98], [7.37, 2.51, 16.46], [9.01, 7.8, 16.62], [7.37, 5.13, 17.2], [7.37, 0.22, 17.95], [9.01, 2.88, 18.53], [7.37, 7.43, 18.7], [7.37, 4.23, 19.18], [9.01, 0.8, 19.23], [9.01, 5.71, 19.6], [9.01, 8.64, 20.22], [7.37, 1.19, 20.7], [7.37, 4.12, 21.32], [7.37, 9.03, 21.68], [9.01, 5.6, 21.74], [9.01, 2.4, 22.21], [7.37, 6.95, 22.38], [9.01, 9.61, 22.96], [8.99, 4.62, 23.68], [7.37, 2.03, 24.35], [8.99, 7.34, 24.49], [9.01, 0.71, 24.97], [7.37, 4.1, 25.0], [7.37, 9.15, 25.34], [7.37, 6.02, 25.91], [9.0, 3.68, 26.52], [9.03, 0.77, 27.29], [9.05, 5.7, 27.4], [7.37, 9.06, 27.47], [7.37, 2.59, 28.12], [8.98, 7.77, 27.58], [7.37, 5.12, 28.67], [2.52, 1.2, 49.38], [0.02, 4.12, 48.54], [0.12, 1.22, 47.72], [2.45, 5.54, 47.17], [2.45, 8.51, 46.72], [2.45, 2.94, 45.68], [0.01, 6.08, 45.34], [0.01, 0.39, 44.41], [0.0, 3.66, 43.71], [2.47, 8.57, 43.48], [2.45, 5.26, 42.75], [2.47, 1.11, 41.74], [0.01, 7.81, 41.55], [9.82, 3.66, 40.53], [0.0, 0.35, 39.81], [2.45, 5.27, 39.59], [2.47, 8.57, 38.86], [2.45, 2.9, 37.84], [9.82, 6.03, 37.66], [0.01, 0.35, 36.64], [0.0, 3.66, 35.92], [2.47, 8.57, 35.69], [2.46, 5.01, 34.69], [2.46, 1.11, 33.98], [9.76, 7.81, 33.86], [9.22, 3.39, 30.9], [0.02, 0.39, 32.11], [2.46, 5.41, 30.33], [2.46, 1.76, 30.46], [0.66, 8.1, 30.32], [7.43, 1.2, 49.38], [4.94, 4.12, 48.54], [5.03, 1.22, 47.72], [7.37, 5.54, 47.17], [7.36, 8.51, 46.72], [7.36, 2.94, 45.68], [4.92, 6.08, 45.34], [4.92, 0.39, 44.41], [4.91, 3.66, 43.71], [7.38, 8.57, 43.48], [7.37, 5.26, 42.75], [7.38, 1.11, 41.74], [4.92, 7.81, 41.55], [4.91, 3.66, 40.53], [4.92, 0.35, 39.81], [7.37, 5.27, 39.59], [7.38, 8.57, 38.86], [7.37, 2.9, 37.84], [4.91, 6.03, 37.66], [4.92, 0.35, 36.64], [4.91, 3.66, 35.92], [7.38, 8.57, 35.69], [7.37, 4.98, 34.67], [7.38, 1.14, 33.96], [5.0, 7.82, 33.85], [5.52, 3.39, 30.89], [4.91, 0.39, 32.11], [7.38, 5.59, 30.81], [7.37, 0.1, 30.22], [4.26, 8.1, 30.32]], "relaxed_positions_A": [[0.82, 9.71, 6.62], [2.46, 2.83, 7.23], [0.82, 7.48, 7.37], [0.82, 4.0, 7.73], [2.46, 0.72, 7.6], [2.45, 5.59, 7.82], [2.46, 8.48, 8.83], [0.82, 1.16, 9.22], [0.82, 4.18, 9.83], [0.82, 9.05, 10.2], [2.46, 5.62, 10.2], [2.46, 2.37, 10.67], [0.82, 6.92, 10.85], [2.46, 9.59, 11.49], [2.46, 4.69, 12.2], [0.82, 2.03, 12.77], [2.46, 7.31, 12.94], [2.46, 0.69, 13.42], [0.82, 4.12, 13.48], [0.82, 9.04, 13.84], [0.82, 6.11, 14.46], [2.46, 3.72, 14.94], [2.46, 0.79, 15.56], [2.46, 5.71, 15.92], [0.82, 9.14, 15.98], [0.82, 2.51, 16.46], [2.46, 7.8, 16.62], [0.82, 5.13, 17.2], [0.82, 0.22, 17.95], [2.46, 2.88, 18.53], [0.82, 7.43, 18.7], [0.82, 4.23, 19.18], [2.46, 0.8, 19.23], [2.46, 5.71, 19.6], [2.46, 8.64, 20.22], [0.82, 1.19, 20.7], [0.82, 4.12, 21.32], [0.82, 9.03, 21.68], [2.46, 5.6, 21.74], [2.46, 2.4, 22.21], [0.82, 6.95, 22.38], [2.46, 9.61, 22.96], [2.46, 4.64, 23.66], [0.81, 2.02, 24.31], [2.46, 7.37, 24.42], [2.46, 0.7, 24.97], [0.81, 4.09, 24.91], [0.81, 9.12, 25.32], [0.79, 6.03, 25.82], [2.46, 3.63, 26.36], [2.46, 0.75, 27.23], [2.46, 5.71, 27.18], [0.82, 9.01, 27.46], [0.83, 2.59, 27.94], [2.46, 7.76, 27.54], [0.99, 5.07, 28.61], [4.09, 9.71, 6.62], [5.73, 2.83, 7.23], [4.09, 7.48, 7.37], [4.09, 4.0, 7.73], [5.73, 0.72, 7.6], [5.73, 5.59, 7.82], [5.73, 8.48, 8.83], [4.09, 1.16, 9.22], [4.09, 4.18, 9.83], [4.09, 9.05, 10.2], [5.73, 5.62, 10.2], [5.73, 2.37, 10.67], [4.09, 6.92, 10.85], [5.73, 9.59, 11.49], [5.73, 4.69, 12.2], [4.09, 2.03, 12.77], [5.73, 7.31, 12.94], [5.73, 0.69, 13.42], [4.09, 4.12, 13.48], [4.09, 9.04, 13.84], [4.09, 6.11, 14.46], [5.73, 3.72, 14.94], [5.73, 0.79, 15.56], [5.73, 5.71, 15.92], [4.09, 9.14, 15.98], [4.09, 2.51, 16.46], [5.73, 7.8, 16.62], [4.09, 5.13, 17.2], [4.09, 0.22, 17.95], [5.73, 2.88, 18.53], [4.09, 7.43, 18.7], [4.09, 4.23, 19.18], [5.73, 0.8, 19.23], [5.73, 5.71, 19.6], [5.73, 8.64, 20.22], [4.09, 1.19, 20.7], [4.09, 4.12, 21.32], [4.09, 9.03, 21.68], [5.73, 5.6, 21.74], [5.73, 2.4, 22.21], [4.09, 6.95, 22.38], [5.73, 9.61, 22.96], [5.75, 4.63, 23.68], [4.1, 2.02, 24.31], [5.75, 7.34, 24.48], [5.73, 0.7, 24.96], [4.11, 4.09, 24.91], [4.1, 9.12, 25.32], [4.12, 6.03, 25.82], [5.74, 3.68, 26.52], [5.71, 0.78, 27.28], [5.69, 5.7, 27.4], [4.1, 9.01, 27.46], [4.08, 2.59, 27.94], [5.75, 7.77, 27.58], [3.93, 5.07, 28.61], [7.37, 9.71, 6.62], [9.0, 2.83, 7.23], [7.37, 7.48, 7.37], [7.37, 4.0, 7.73], [9.01, 0.72, 7.6], [9.0, 5.59, 7.82], [9.01, 8.48, 8.83], [7.37, 1.16, 9.22], [7.37, 4.18, 9.83], [7.37, 9.05, 10.2], [9.01, 5.62, 10.2], [9.01, 2.37, 10.67], [7.37, 6.92, 10.85], [9.01, 9.59, 11.49], [9.01, 4.69, 12.2], [7.37, 2.03, 12.77], [9.01, 7.31, 12.94], [9.01, 0.69, 13.42], [7.37, 4.12, 13.48], [7.37, 9.04, 13.84], [7.37, 6.11, 14.46], [9.01, 3.72, 14.94], [9.01, 0.79, 15.56], [9.01, 5.71, 15.92], [7.37, 9.14, 15.98], [7.37, 2.51, 16.46], [9.01, 7.8, 16.62], [7.37, 5.13, 17.2], [7.37, 0.22, 17.95], [9.01, 2.88, 18.53], [7.37, 7.43, 18.7], [7.37, 4.23, 19.18], [9.01, 0.8, 19.23], [9.01, 5.71, 19.6], [9.01, 8.64, 20.22], [7.37, 1.19, 20.7], [7.37, 4.12, 21.32], [7.37, 9.03, 21.68], [9.01, 5.6, 21.74], [9.01, 2.4, 22.21], [7.37, 6.95, 22.38], [9.01, 9.61, 22.96], [8.99, 4.63, 23.68], [7.37, 2.03, 24.35], [8.99, 7.34, 24.48], [9.0, 0.7, 24.96], [7.37, 4.1, 25.0], [7.37, 9.14, 25.34], [7.37, 6.02, 25.91], [9.0, 3.68, 26.52], [9.03, 0.78, 27.28], [9.05, 5.7, 27.4], [7.37, 9.06, 27.47], [7.37, 2.59, 28.11], [8.98, 7.77, 27.58], [7.37, 5.13, 28.67], [2.52, 1.18, 49.32], [0.02, 4.09, 48.49], [0.12, 1.19, 47.66], [2.45, 5.51, 47.11], [2.45, 8.48, 46.66], [2.45, 2.92, 45.62], [0.01, 6.05, 45.29], [0.01, 0.36, 44.35], [0.0, 3.63, 43.65], [2.46, 8.54, 43.42], [2.45, 5.24, 42.7], [2.47, 1.08, 41.69], [0.01, 7.78, 41.5], [9.82, 3.63, 40.47], [0.0, 0.32, 39.76], [2.45, 5.24, 39.53], [2.47, 8.54, 38.81], [2.45, 2.87, 37.79], [9.82, 6.0, 37.6], [0.01, 0.32, 36.58], [0.0, 3.63, 35.86], [2.46, 8.54, 35.63], [2.46, 5.0, 34.65], [2.46, 1.11, 33.98], [9.76, 7.79, 33.81], [9.22, 3.41, 30.91], [0.01, 0.39, 32.11], [2.46, 5.39, 30.32], [2.46, 1.8, 30.45], [0.66, 8.12, 30.31], [7.43, 1.18, 49.32], [4.94, 4.09, 48.49], [5.03, 1.19, 47.66], [7.37, 5.51, 47.11], [7.36, 8.48, 46.66], [7.36, 2.92, 45.62], [4.92, 6.05, 45.29], [4.92, 0.36, 44.35], [4.91, 3.63, 43.65], [7.38, 8.54, 43.42], [7.37, 5.24, 42.7], [7.38, 1.08, 41.69], [4.92, 7.78, 41.5], [4.9, 3.63, 40.47], [4.92, 0.32, 39.76], [7.36, 5.24, 39.53], [7.38, 8.54, 38.81], [7.37, 2.87, 37.79], [4.91, 6.0, 37.6], [4.92, 0.32, 36.58], [4.91, 3.63, 35.86], [7.38, 8.54, 35.63], [7.37, 4.99, 34.64], [7.38, 1.15, 33.96], [5.0, 7.79, 33.81], [5.52, 3.41, 30.91], [4.91, 0.4, 32.11], [7.37, 5.6, 30.8], [7.37, 0.1, 30.23], [4.25, 8.12, 30.31]], "largest_force_eV_per_A": 0.02}, "notes_on_the_results": {"warnings": ["PbBr₂'s bare levels, and so the dipole, are those of its partly filled plane, and may be far from a real surface's. So may the line-up, where the crystals hardly bond.", "The joined cell has rearranged, moving an atom of Br in PbBr₂ by 3.1 Å, and another search could end elsewhere.", "The crystals have begun to react or mix, and the values include that. These atoms have lost at least half of their shortest bonds to their own crystal, and are bonded to the other: 1 Pb of PbBr₂ (from Br to O).", "Alone, the slab of PbBr₂ has rearranged, moving an atom of Br by 3.8 Å. Its bare levels are that slab's, and the work is measured against it.", "The comparison with measurements had no search of the whole zone, and took every spin–orbit shift from r²SCAN, so it doesn't test how the edges of PbBr₂ are found here."]}, "run_times": ["structure search with the learned potential PET-MAD and D3 (228 atoms): 453 s on 16 vCPUs (Intel Xeon).", "r²SCAN+rVV10 potentials and edges of a bulk crystal in our DFT code, 2 runs (12 to 28 atoms): 5 to 10 s each on 16 vCPUs (AMD EPYC).", "HSE06 band edges of a bulk crystal in our DFT code (28 atoms): 8 s on 60 vCPUs (AMD EPYC).", "HSE06 band edges of a bulk crystal in our DFT code (12 atoms): 11 s on 16 vCPUs (AMD EPYC).", "r²SCAN+rVV10 relaxation of a slab in our DFT code, 5 runs (60 to 228 atoms): 31 to 1,818 s each on 16 vCPUs (Intel Xeon).", "r²SCAN+rVV10 single point of a slab in our DFT code, 5 runs (60 to 228 atoms): 21 to 485 s each on 16 vCPUs (Intel Xeon).", "HSE06 band edges of SrIn₂O₄, at listed points and over the zone, in our DFT code (28 atoms): 27 s on 16 vCPUs (AMD EPYC).", "HSE06 band edges of PbBr₂, at listed points and over the zone, in our DFT code (12 atoms): 16 s on 16 vCPUs (AMD EPYC).", "HSE06 band edges of PbBr₂ over the zone, without and with spin–orbit coupling, each started from r²SCAN, in our DFT code (12 atoms): 86 s on 16 vCPUs (Intel Xeon)."]}